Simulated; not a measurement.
{"reaction": "MoH2Cp2 + Si(OSiH3)3 → MoHCp2 + SiH(OSiH3)3", "site": "Si(OSiH3)3 stands for an E′ centre, which is a threefold Si with an unpaired electron. The surface is silica.", "what": "Abstraction. It breaks Mo–H, and makes Si–H.", "abbreviations": {"Cp": "cyclopentadienyl, C5H5"}, "about": "In area-selective deposition, unwanted growth often starts at a few sites or flaws of the surface that should stay bare. This is one first reaction at such a site, of a precursor, a fragment of one, an inhibitor, a co-reactant or a by-product. The second reactant is a small molecule that stands for one site of a surface, and its other groups only cap the bonds that would go on into the solid. It's free in the gas, so it lacks the solid's stiffness, crowding and neighbouring sites, and a cap that bends round and binds can set a value or a trend. Each molecule is taken as a monomer, though some dimerise, as many of Al's do. The entropies and rates are those of two free molecules, so they don't give a chance of sticking to a surface. The reaction was listed by rule, so the same pair may react faster in another way, and its molecules may never have been made. A complex may be held by a cap, and needn't be the lowest. Formulas show which atoms were joined at the start, and no multiple bonds.", "method": {"program": "PySCF 2.15.1, in Gaussian basis sets with density fitting. Elements beyond Kr have scalar-relativistic core potentials, and lighter ones no relativity.", "search": "The learned potential OrbMol-v2 searched each molecule's shapes, conformers and spins. It sought the path from random guesses with the bonds half made, and by drawing the free molecules together, and followed each saddle down on both sides. Isomers of one complex are taken to interconvert freely.", "structures": "The lowest few forms of each molecule and the lowest path's saddles were relaxed in ωB97X-D3(BJ), in def2-TZVP with def2-SVP on C and H. So were that path's intermediates, and the reactants' complex and the deepest one where the potential binds them by over 34 kJ/mol, in one whole spin. That functional also gave the harmonic vibrations (by finite differences), the dipoles, the Mayer bond orders and the Hirshfeld charges, whose free atoms are spherical, spin-restricted Hartree–Fock ones.", "energies": "Single points on those structures in def2-TZVPD, with no counterpoise correction. ωB97M-V is the main method, and each molecule has the spin that is lowest in it. Open shells are unrestricted, and so is a singlet saddle, pair's complex or molecule with a partly filled d shell, where ωB97X-D3(BJ) finds that lower. Those states were tested for stability only in that functional, from which the others start. The d⁰ molecules of Cr, Ru and Os were tested too, unless a doubt says otherwise, but are taken as open shells only where all four functionals prefer that by 8 kJ/mol or more, since exact exchange favours it. Other singlet molecules are restricted and untested. r²SCAN has no exact exchange, and usually puts barriers too low. Spin–orbit coupling is left out, but for the levels of free O, OH and halogen atoms, which are from separate first-order PBE0 runs in our DFT code.", "thermal_terms": "Ideal gases at 1 bar, of rigid rotors with unscaled harmonic vibrations, each in one conformer. The entropy of modes under about 100 cm⁻¹ is damped by Grimme's formula. All the methods share these terms.", "rates": "Transition-state theory from the free reactants over each saddle, with Eckart's tunnelling. That is in series with their meeting, as hard spheres 5 Å across, and with the products' parting, by detailed balance with such a meeting (or for a single product, with its falling apart at kT/h). They're forward rates, in the limit of high pressure, with any complex in a steady state. An error of 10 kJ/mol changes one eightfold at 300 °C. The shared entropies' error can be tenfold too, and isn't in the spread."}, "known_errors": ["Against measurements on small molecules, ωB97M-V missed three of our five marks. Its reaction enthalpies are off by 7 kJ/mol on average (8%) in 27 cases with no transition metal, which passed, and by 20 (24%) in 14 with one, which missed. Its 16 rates of abstraction are off threefold on average, which passed. Its 12 other rates are off twentyfold, and their changes between like cases by 106%, which missed. The worst are its only two of transition metals: Ti(NMe2)4 with NH3 is ten million times too slow, for no known reason, and Fe(CO)4 with H2, which changes spin, 20,000 times too fast. Its 20 activation energies are off by 7 kJ/mol (42%), which missed. In that order CCSD(T), which lacks that Ti case, is off by 6%, 16%, elevenfold, eightfold and 21%. Four more cases have no calculated rate. Nearly all the rates are of silanes and germanes, and none is of Mo, W, Ru, Rh or Ir, nor of an exchange between centres, a silylation, an addition to an oxo or a transfer of O.", "In 47 random cases with a rate, most of them small, a separate search from other random starts gave one over ten times higher in 1 (2%), by 300,000 times, and over ten times lower in 2.", "DFT refines only the potential's lowest saddle for a stage, unless that fails. ", "No site's model was checked against a measurement on a surface. So a small difference between two sites may be chance."], "molecules": {"MoH2Cp2": {"spin": "singlet", "reacting_bonds": ["Mo–H 1.67 Å, order 0.84"], "charges_e": ["Mo +0.35"], "dipole_D": 1.38, "symmetry_number": 2}, "Si(OSiH3)3": {"spin": "doublet", "dipole_D": 0.33, "symmetry_number": 3}, "MoHCp2": {"spin": "doublet", "charges_e": ["Mo +0.36"], "dipole_D": 0.87, "symmetry_number": 2}, "SiH(OSiH3)3": {"spin": "singlet", "reacting_bonds": ["Si–H 1.47 Å, order 0.97"], "charges_e": ["Si +0.56"], "dipole_D": 0.9, "symmetry_number": 3}}, "reaction_enthalpy_at_298_K_kJ_mol": {"ωB97M-V": -139.3, "PW6B95-D3(BJ)": -127.2, "PBE0-D3(BJ)": -120.1, "r²SCAN-D4": -108.6, "range": "30.7 kJ/mol, 25% of their mean size", "signs": "agree"}, "of_which_zero_point_kJ_mol": 1.5, "reaction_entropy_at_298_K_J_mol_K": -13.5, "ωB97M-V_reaction_free_energy_at_1_bar_kJ_mol": {"100 °C": -134.6, "200 °C": -133.9, "300 °C": -133.2, "400 °C": -132.6}, "paths": [{"whole_spin": "doublet", "tries": 88, "path": "The lowest found. A lower one may exist.", "stages": [{"no_barrier": "On the potential the free reactants can fall together into the products' complex with no barrier. ωB97X-D3(BJ) single points at 16 places on that approach, from -24 to -165 kJ/mol over those molecules in their lowest spins, show none over 4 kJ/mol, though one between two of them wouldn't show, and that functional and basis tend to bind more than ωB97M-V does."}], "lowest_complexes_found": [{"what": "the reactants' complex", "enthalpy_over_the_free_reactants_at_298_K_kJ_mol": {"ωB97M-V": -164.9, "PW6B95-D3(BJ)": -158.5, "PBE0-D3(BJ)": -156.1, "r²SCAN-D4": -143.9, "range": "21.0 kJ/mol, 13% of their mean size", "signs": "agree"}, "entropy_at_298_K_J_mol_K": -206.2, "parting": ["Mo–H 1.68 Å, order 0.70"], "forming": ["Si–H 1.92 Å, order 0.23"], "other_bonds_between_the_two": ["Mo–Si 2.42 Å, order 0.84", "H–Si 2.01 Å, order 0.18"], "charge_on_the_first_reactants_atoms_e": 0.25, "spin_on_them": 0.97}, {"what": "the products' complex", "enthalpy_over_the_free_reactants_at_298_K_kJ_mol": {"ωB97M-V": -166.6, "PW6B95-D3(BJ)": -156.3, "PBE0-D3(BJ)": -147.3, "r²SCAN-D4": -132.1, "range": "34.5 kJ/mol, 23% of their mean size", "signs": "agree"}, "entropy_at_298_K_J_mol_K": -170.4, "parting": ["Mo–H 3.67 Å, order 0.00"], "forming": ["Si–H 1.47 Å, order 0.98"], "charge_on_the_first_reactants_atoms_e": 0.01, "spin_on_them": 1.0}]}], "rates": {"no_saddle": "The methods enter only by the reaction's free energy, so their agreement says nothing of the rate's error.", "°C": [100, 200, 300, 400], "log10_rate_constant_cm3_per_molecule_and_s": {"hard spheres": [-9.6, -9.6, -9.6, -9.5]}, "ωB97M-V_log10_chance_per_collision": [0.0, 0.0, 0.0, 0.0], "ωB97M-V_limited_at_300_°C_by": "the reactants' meeting, so this is only a ceiling, and the need to line up can make the real rate far lower"}, "run_times": ["search over shapes, conformers and spins, with the learned potential OrbMol-v2, 4 runs (16 to 23 atoms): 60 to 190 s each on 4 vCPUs (AMD EPYC, Intel Xeon).", "ωB97X-D3(BJ) relaxations and vibrations, and single points in four functionals, in PySCF, 4 runs (16 to 23 atoms): 1,118 to 4,331 s each on 8 vCPUs (AMD EPYC).", "search for a reaction's path, with the learned potential OrbMol-v2 (39 atoms): 1,019 s on 16 vCPUs (Intel Xeon).", "ωB97X-D3(BJ) single points along a path, in PySCF (39 atoms): 5,257 s on 32 vCPUs (AMD EPYC).", "ωB97X-D3(BJ) relaxation of a complex, its vibrations, and single points in four functionals, in PySCF, 2 runs (39 atoms): 16,615 to 19,693 s each on 32 vCPUs (AMD EPYC)."]}